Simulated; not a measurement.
{"material": "Fd-3m La₂Hf₂O₇(110) on I-42d CuGaSe₂(110)", "family": "junctions of semiconductors and insulators", "design": {"substrate": "CuGaSe2", "film": "La2Hf2O7", "fit": 1}, "method": "One abrupt interface between two stoichiometric slabs in vacuum, at 0 K, with the film strained to the substrate. Indices are on the axes of each space group's standard setting. Each crystal was relaxed beforehand in r²SCAN+rVV10 in VASP. The learned potential PET-MAD ranked its faces and endings, and with D3 chose the arrangement, and but for magnetic metals and some other magnets set the film's thinning and inner displacements and each slab's far face, which DFT holds as they are. r²SCAN+rVV10 in our DFT code (PAW, 480 eV, dipole correction) relaxed up to 6 Å on each side of the interface, and the same atoms of each slab alone, for up to three pairs of endings. The values are those of the pair with the highest work of separation less the cost of its two cuts, which is the potential's less what the bare slabs gain in DFT. Band edges are those of the unstrained bulk crystals in HSE06, plus any spin–orbit shift from r²SCAN in VASP, lined up by the atoms' potentials in each slab's middle, and followed to the interface along any field there.", "check_against_measurements": {"summary": "The valence offsets were compared with published measurements on 103 pairs, whatever face was measured, and the conduction offsets on 40, many of them derived from measured gaps. They were 0.91 and 0.93 eV off (root mean square). Half of the valence offsets were within 0.38 eV, but 19 missed by over 1 eV, and the worst by 3.9 eV. Sorted afterwards, those with a face that is said to be made neutral by a partly filled plane, or with a warning of a field, did no better than predicting no change, and those with a gap of over 6 eV were about 1.2 eV off. The work and the dipole are unchecked. About a fifth of the library was added after this comparison: most of its magnets, ordered alloys and semimetals, every crystal of over 24 atoms, and those with Pr, Nd or a noble gas.", "properties": {"valence offset": {"bar": "missed, with a mean error in a change of 0.92 eV, against a bar of 0.35 and 1.76 for predicting no change", "least_change_taken_as_resolved": "0.95 eV"}, "conduction offset": {"bar": "missed, with a mean error in a change of 0.70 eV, against a bar of 0.35 and 1.42 for predicting no change", "least_change_taken_as_resolved": "0.95 eV"}}}, "known_limit": "Our DFT code often warns that a k-mesh, which is shifted off Γ, lacks the crystal's symmetry. For 107 bulk crystals with that warning, the HSE06 gaps were within 0.1 eV of VASP's. Its effect on the slabs is untested.", "warnings": ["Nothing tests how far the two crystals would react in time, or whether this interface could be grown. Other faces, endings or oxygen contents can give very different values."], "caution": "Some of these results are doubtful; see the notes after them.", "substrate": {"formula": "CuGaSe2", "space_group": "I-42d", "lattice_lengths_A": [5.594, 5.594, 11.04], "face": "(110)", "cells_in_the_ending": 1, "outer_planes_before_relaxing": "CuGaSe₂, CuGaSe₂ at 2.0 Å", "on_the_relaxed_bare_face": "each element's outermost atom lies at a depth of 0.0 Å for Se, 0.9 Å for Ga and 0.9 Å for Cu", "hse06_gap_eV": 1.36, "r2scan_rvv10_gap_without_spin_orbit_coupling_eV": 0.59, "spin_orbit_coupling_included": true, "bare_ionisation_energy_eV": 5.6, "bare_electron_affinity_eV": 4.23}, "film": {"formula": "La2Hf2O7", "space_group": "Fd-3m", "lattice_lengths_A": [10.736, 10.736, 10.736], "face": "(110)", "cells_in_the_ending": 1, "outer_planes_before_relaxing": "O₂, LaHf at 0.3 Å, O₂ at 0.7 Å, La₂Hf₂O₆ at 2.2 Å (the cut goes through a plane of O₄, and leaves it partly filled, with O₂)", "on_the_relaxed_bare_face": "each element's outermost atom lies at a depth of 0.0 Å for O, 0.2 Å for La and 0.3 Å for Hf", "note": "The lattice lengths are the unstrained crystal's, and the bare levels the strained film's.", "hse06_gap_eV": 5.9, "r2scan_rvv10_gap_without_spin_orbit_coupling_eV": 4.76, "spin_orbit_coupling_included": true, "bare_ionisation_energy_eV": 6.76, "bare_electron_affinity_eV": 0.85}, "fit": "1 cell of La₂Hf₂O₇(110) on 2 of CuGaSe₂(110), with [1-10] along [1-10], in 87.3 Å² and 206 atoms; the film is strained by +4.2% and +2.8% in the plane and −2.2% along its normal", "values": {"valence_offset_eV": -2.62, "conduction_offset_eV": 1.92, "work_of_separation_J_per_m2": 0.73, "shortest_distance_across_A": 1.85, "interface_dipole_eV": -1.46, "alignment": "straddling (type I), with the lower conduction edge in CuGaSe₂ and the higher valence edge in CuGaSe₂"}, "standard_errors": {}, "definitions": {"valence_offset_eV": "The film's valence edge less the substrate's.", "conduction_offset_eV": "The film's conduction edge less the substrate's.", "work_of_separation_J_per_m2": "The energy to part the interface into two relaxed slabs, with the film still strained.", "shortest_distance_across_A": "The shortest distance between an atom of the substrate and one of the film.", "interface_dipole_eV": "How far joining raises the film's levels against the substrate's, from where a common vacuum level puts them."}, "search": ["the learned potential PET-MAD, with D3's dispersion, relaxed 32 placings, and has a work of separation of 0.73 J/m² for this one", "CuGaSe₂ ends, before relaxing and in one cell of its face, in CuGaSe₂, CuGaSe₂ at 2.0 Å", "La₂Hf₂O₇ ends, before relaxing and in one cell of its face, in O₂, LaHf at 0.3 Å, O₂ at 0.7 Å, La₂Hf₂O₆ at 2.2 Å (the cut goes through a plane of O₄, and leaves it partly filled, with O₂)"], "other_endings": [], "bonding": "shortest distance across 1.85 Å (O–Ga, the film's atom first); contacts within 1.17 times their covalent radii and 0.7 Å of both atoms' shortest: O–Ga 1.1 per nm² at 1.85 Å, O–Cu 1.1 per nm² at 2.04 Å, Hf–Se 1.1 per nm² at 3.00 Å, La–Se 1.1 per nm² at 3.11 Å", "structure": {"cell_A": [[4.608, 6.431, 0.0], [-8.974, 6.431, 0.0], [0.0, 0.0, 56.0]], "symbols": "Se Cu Ga Se Se Cu Ga Se Se Cu Ga Se Se Cu Ga Se Se Cu Ga Se Se Cu Ga Se Se Cu Ga Se Se Cu Ga Se Se Cu Ga Se Se Cu Ga Se Se Cu Ga Se Se Cu Ga Se Se Cu Ga Se Se Cu Ga Se Se Cu Ga Se Se Cu Ga Se Se Cu Ga Se Se Cu Ga Se Se Cu Ga Se Se Cu Ga Se Se Cu Ga Se Se Cu Ga Se Se Cu Ga Se Se Cu Ga Se O O La Hf O O La La Hf Hf O O O O O O O O O O La La Hf Hf O O O O La La Hf Hf O O O O O O O O O O La La Hf Hf O O O O La La Hf Hf O O O O O O O O O O La La Hf Hf O O O O La La Hf Hf O O O O O O O O O O La La Hf Hf O O O O La La Hf Hf O O O O O O O O La Hf O O", "substrate_atoms": 96, "positions_from_the_learned_potential_A": [[-1.15, 5.7, 6.87], [-3.68, 9.84, 7.48], [-5.9, 6.82, 7.45], [-5.58, 8.9, 6.53], [0.1, 2.42, 8.89], [-6.47, 9.46, 8.67], [-2.25, 6.43, 8.87], [2.31, 5.52, 8.88], [-5.54, 8.83, 10.82], [-5.59, 6.42, 10.83], [-3.25, 9.66, 10.84], [-1.07, 5.65, 10.86], [2.34, 5.64, 12.8], [-2.18, 6.43, 12.82], [2.3, 3.22, 12.82], [0.02, 2.4, 12.84], [-1.07, 5.61, 14.78], [-3.27, 9.65, 14.8], [-5.58, 6.43, 14.8], [-5.54, 8.85, 14.81], [0.04, 2.42, 16.76], [2.3, 3.22, 16.78], [-2.18, 6.43, 16.78], [2.33, 5.61, 16.79], [-5.56, 8.83, 18.74], [-5.58, 6.43, 18.75], [-3.27, 9.65, 18.75], [-1.05, 5.64, 18.77], [2.34, 5.64, 20.72], [-2.18, 6.43, 20.73], [2.3, 3.22, 20.73], [0.02, 2.4, 20.75], [-1.07, 5.61, 22.69], [-3.27, 9.65, 22.71], [-5.58, 6.43, 22.71], [-5.54, 8.85, 22.72], [-0.0, 2.43, 24.66], [2.27, 3.21, 24.73], [-2.15, 6.43, 24.71], [2.35, 5.62, 24.69], [-5.48, 8.7, 26.57], [-5.29, 6.25, 26.91], [-3.24, 9.62, 26.65], [-1.08, 5.64, 26.75], [2.47, 5.69, 28.78], [4.37, 6.59, 27.89], [2.05, 3.66, 27.77], [0.12, 2.42, 28.44], [-7.94, 5.7, 6.87], [-1.49, 3.41, 7.48], [0.89, 6.82, 7.45], [-3.4, 2.47, 6.53], [-2.09, 8.85, 8.89], [0.32, 9.46, 8.67], [4.54, 6.43, 8.87], [-4.49, 5.52, 8.88], [1.25, 8.83, 10.82], [1.21, 6.42, 10.83], [-1.07, 3.23, 10.84], [-7.86, 5.65, 10.86], [-4.45, 5.64, 12.8], [-0.0, 0.0, 12.82], [0.12, 9.65, 12.82], [-2.16, 8.83, 12.84], [-3.25, 12.05, 14.78], [-1.09, 3.22, 14.8], [1.21, 6.43, 14.8], [-3.36, 2.42, 14.81], [-2.14, 8.85, 16.76], [-4.49, 3.22, 16.78], [-0.0, 0.0, 16.78], [-4.47, 5.61, 16.79], [1.23, 8.83, 18.74], [1.21, 6.43, 18.75], [-1.09, 3.22, 18.75], [-7.84, 5.64, 18.77], [-4.45, 5.64, 20.72], [-0.0, 0.0, 20.73], [-4.49, 3.22, 20.73], [-2.16, 8.83, 20.75], [-3.25, 12.05, 22.69], [-1.09, 3.22, 22.71], [1.21, 6.43, 22.71], [-3.36, 2.42, 22.72], [-2.12, 8.84, 24.65], [-4.45, 3.2, 24.73], [-8.94, 6.44, 24.68], [-4.43, 5.61, 24.73], [1.13, 8.75, 26.72], [1.28, 6.24, 26.77], [-1.27, 3.22, 26.59], [-7.64, 5.6, 26.54], [-4.5, 5.61, 29.04], [-2.28, 6.47, 28.7], [-0.1, 9.71, 28.69], [-2.37, 8.9, 28.71], [-1.38, 6.28, 49.43], [0.37, 9.1, 49.47], [-1.32, 3.99, 49.22], [0.52, 7.15, 49.12], [2.58, 7.4, 48.88], [0.85, 4.92, 48.9], [-5.05, 3.79, 47.55], [-2.84, 7.01, 47.42], [-0.82, 0.67, 47.31], [1.64, 3.99, 47.27], [-2.63, 4.52, 47.47], [-2.58, 9.31, 47.32], [3.38, 5.07, 47.23], [-0.08, 2.68, 47.52], [-0.07, 7.51, 47.33], [-5.16, 6.3, 47.43], [2.65, 7.62, 45.81], [-8.17, 6.54, 46.11], [-6.34, 9.07, 46.1], [0.74, 4.92, 45.81], [-3.84, 10.31, 45.76], [-1.81, 3.85, 45.47], [0.53, 7.08, 45.45], [-6.1, 6.95, 45.71], [-1.43, 6.5, 45.2], [-4.11, 7.49, 45.21], [-6.0, 4.93, 45.19], [0.46, 9.13, 45.2], [1.71, 3.8, 43.7], [-0.59, 0.59, 43.7], [-2.77, 7.02, 43.7], [-5.08, 3.81, 43.7], [-5.02, 11.06, 43.7], [-0.53, 2.98, 43.7], [-3.22, 4.91, 43.7], [-2.32, 9.13, 43.71], [-6.89, 7.54, 43.7], [1.35, 6.5, 43.7], [-4.12, 7.53, 42.18], [-1.42, 6.52, 42.19], [0.44, 9.12, 42.19], [-5.99, 4.92, 42.18], [-1.68, 3.8, 41.85], [-3.87, 10.24, 41.85], [-6.17, 7.02, 41.85], [0.63, 7.02, 41.85], [-8.22, 6.52, 41.51], [2.67, 7.53, 41.52], [0.81, 4.92, 41.51], [-6.35, 9.12, 41.51], [-5.08, 3.8, 39.99], [-2.77, 7.02, 39.99], [-0.59, 0.59, 39.99], [1.71, 3.81, 39.99], [-2.83, 4.63, 39.99], [-2.71, 9.41, 39.99], [-5.41, 11.34, 39.99], [-0.14, 2.7, 40.0], [-0.1, 7.54, 39.99], [-5.44, 6.5, 39.99], [2.67, 7.53, 38.47], [-8.21, 6.52, 38.47], [-6.35, 9.12, 38.47], [0.81, 4.92, 38.47], [-3.87, 10.24, 38.14], [-1.68, 3.81, 38.13], [0.62, 7.02, 38.14], [-6.17, 7.02, 38.14], [-1.42, 6.52, 37.8], [-4.12, 7.53, 37.8], [-5.99, 4.92, 37.8], [0.44, 9.12, 37.8], [1.74, 3.85, 36.39], [-0.4, 0.59, 36.32], [-2.8, 7.06, 36.28], [-5.14, 3.81, 36.29], [-4.98, 11.05, 36.24], [-0.48, 2.97, 36.32], [-3.22, 4.91, 36.28], [-2.27, 9.09, 36.36], [-6.87, 7.49, 36.23], [1.31, 6.47, 36.3], [-4.13, 7.55, 34.79], [-1.46, 6.55, 34.74], [0.41, 9.13, 34.77], [-6.0, 4.89, 34.75], [-1.82, 3.84, 34.54], [-3.95, 10.23, 34.17], [-6.08, 6.94, 34.27], [0.51, 7.09, 34.53], [-8.15, 6.51, 33.91], [2.66, 7.63, 34.26], [0.7, 4.89, 34.25], [-6.3, 9.03, 33.88], [-5.11, 3.9, 32.52], [-2.79, 6.99, 32.47], [-0.81, 0.66, 32.77], [1.59, 3.95, 32.8], [-2.72, 4.5, 32.54], [-2.56, 9.29, 32.64], [3.34, 5.06, 32.8], [-0.09, 2.66, 32.58], [0.02, 7.47, 32.6], [-5.14, 6.29, 32.58], [2.62, 7.5, 31.22], [0.79, 4.86, 31.21], [-1.38, 3.81, 30.78], [0.64, 6.94, 30.83], [-1.33, 6.26, 30.51], [0.51, 8.92, 30.23]], "relaxed_positions_A": [[-1.15, 5.7, 6.87], [-3.68, 9.84, 7.48], [-5.9, 6.82, 7.45], [-5.58, 8.9, 6.53], [0.1, 2.42, 8.89], [-6.47, 9.46, 8.67], [-2.25, 6.43, 8.87], [2.31, 5.52, 8.88], [-5.54, 8.83, 10.82], [-5.59, 6.42, 10.83], [-3.25, 9.66, 10.84], [-1.07, 5.65, 10.86], [2.34, 5.64, 12.8], [-2.18, 6.43, 12.82], [2.3, 3.22, 12.82], [0.02, 2.4, 12.84], [-1.07, 5.61, 14.78], [-3.27, 9.65, 14.8], [-5.58, 6.43, 14.8], [-5.54, 8.85, 14.81], [0.04, 2.42, 16.76], [2.3, 3.22, 16.78], [-2.18, 6.43, 16.78], [2.33, 5.61, 16.79], [-5.56, 8.83, 18.74], [-5.58, 6.43, 18.75], [-3.27, 9.65, 18.75], [-1.05, 5.64, 18.77], [2.34, 5.64, 20.72], [-2.18, 6.43, 20.73], [2.3, 3.22, 20.73], [0.02, 2.4, 20.75], [-1.07, 5.61, 22.69], [-3.27, 9.65, 22.71], [-5.58, 6.43, 22.71], [-5.54, 8.85, 22.72], [0.0, 2.44, 24.66], [2.28, 3.21, 24.72], [-2.16, 6.43, 24.71], [2.35, 5.61, 24.69], [-5.48, 8.7, 26.57], [-5.31, 6.26, 26.89], [-3.24, 9.62, 26.64], [-1.08, 5.63, 26.75], [2.44, 5.73, 28.77], [4.38, 6.58, 27.93], [2.05, 3.69, 27.75], [0.14, 2.41, 28.45], [-7.94, 5.7, 6.87], [-1.49, 3.41, 7.48], [0.89, 6.82, 7.45], [-3.4, 2.47, 6.53], [-2.09, 8.85, 8.89], [0.32, 9.46, 8.67], [4.54, 6.43, 8.87], [-4.49, 5.52, 8.88], [1.25, 8.83, 10.82], [1.21, 6.42, 10.83], [-1.07, 3.23, 10.84], [-7.86, 5.65, 10.86], [-4.45, 5.64, 12.8], [0.0, 0.0, 12.82], [0.12, 9.65, 12.82], [-2.16, 8.83, 12.84], [-3.25, 12.05, 14.78], [-1.09, 3.22, 14.8], [1.21, 6.43, 14.8], [-3.36, 2.42, 14.81], [-2.14, 8.85, 16.76], [-4.49, 3.22, 16.78], [0.0, 0.0, 16.78], [-4.47, 5.61, 16.79], [1.23, 8.83, 18.74], [1.21, 6.43, 18.75], [-1.09, 3.22, 18.75], [-7.84, 5.64, 18.77], [-4.45, 5.64, 20.72], [0.0, 0.0, 20.73], [-4.49, 3.22, 20.73], [-2.16, 8.83, 20.75], [-3.25, 12.05, 22.69], [-1.09, 3.22, 22.71], [1.21, 6.43, 22.71], [-3.36, 2.42, 22.72], [-2.11, 8.85, 24.64], [-4.46, 3.21, 24.72], [-8.95, 6.44, 24.68], [-4.43, 5.61, 24.73], [1.12, 8.75, 26.73], [1.26, 6.28, 26.75], [-1.27, 3.21, 26.59], [-7.65, 5.61, 26.55], [-4.5, 5.62, 29.02], [-2.25, 6.46, 28.72], [-0.1, 9.73, 28.7], [-2.37, 8.9, 28.71], [-1.39, 6.28, 49.44], [0.36, 9.1, 49.47], [-1.32, 3.98, 49.23], [0.51, 7.15, 49.13], [2.57, 7.4, 48.89], [0.85, 4.92, 48.91], [-5.05, 3.79, 47.55], [-2.84, 7.01, 47.43], [-0.82, 0.67, 47.32], [1.63, 3.99, 47.28], [-2.64, 4.52, 47.48], [-2.58, 9.31, 47.33], [3.38, 5.07, 47.24], [-0.08, 2.68, 47.53], [-0.07, 7.5, 47.34], [-5.16, 6.3, 47.44], [2.65, 7.62, 45.81], [-8.17, 6.54, 46.11], [-6.34, 9.06, 46.1], [0.73, 4.92, 45.81], [-3.84, 10.31, 45.77], [-1.81, 3.85, 45.48], [0.53, 7.08, 45.46], [-6.1, 6.95, 45.72], [-1.43, 6.5, 45.21], [-4.12, 7.49, 45.22], [-6.0, 4.93, 45.19], [0.46, 9.13, 45.21], [1.71, 3.8, 43.71], [-0.59, 0.59, 43.71], [-2.77, 7.02, 43.71], [-5.08, 3.81, 43.71], [-5.02, 11.06, 43.71], [-0.53, 2.98, 43.71], [-3.23, 4.91, 43.71], [-2.32, 9.13, 43.72], [-6.89, 7.54, 43.71], [1.35, 6.5, 43.71], [-4.12, 7.52, 42.19], [-1.42, 6.52, 42.19], [0.44, 9.12, 42.19], [-5.99, 4.92, 42.19], [-1.68, 3.8, 41.85], [-3.87, 10.24, 41.85], [-6.17, 7.02, 41.85], [0.62, 7.02, 41.86], [-8.22, 6.51, 41.52], [2.67, 7.52, 41.52], [0.8, 4.92, 41.52], [-6.35, 9.12, 41.52], [-5.08, 3.8, 40.0], [-2.77, 7.02, 40.0], [-0.59, 0.59, 40.0], [1.71, 3.81, 40.0], [-2.84, 4.63, 40.0], [-2.71, 9.41, 40.0], [-5.41, 11.34, 40.0], [-0.14, 2.7, 40.0], [-0.1, 7.54, 40.0], [-5.44, 6.5, 40.0], [2.67, 7.52, 38.48], [-8.22, 6.52, 38.48], [-6.35, 9.12, 38.48], [0.8, 4.92, 38.48], [-3.87, 10.23, 38.14], [-1.68, 3.8, 38.14], [0.62, 7.02, 38.14], [-6.17, 7.02, 38.14], [-1.43, 6.51, 37.81], [-4.12, 7.52, 37.81], [-5.99, 4.92, 37.81], [0.44, 9.12, 37.81], [1.73, 3.84, 36.38], [-0.42, 0.58, 36.32], [-2.8, 7.06, 36.29], [-5.13, 3.81, 36.29], [-4.98, 11.05, 36.25], [-0.48, 2.97, 36.33], [-3.23, 4.91, 36.28], [-2.27, 9.09, 36.37], [-6.87, 7.48, 36.24], [1.31, 6.47, 36.3], [-4.13, 7.56, 34.79], [-1.46, 6.55, 34.74], [0.4, 9.13, 34.77], [-6.01, 4.89, 34.76], [-1.79, 3.83, 34.52], [-3.94, 10.24, 34.18], [-6.08, 6.95, 34.27], [0.51, 7.09, 34.54], [-8.15, 6.52, 33.91], [2.66, 7.62, 34.26], [0.7, 4.89, 34.25], [-6.31, 9.03, 33.89], [-5.09, 3.86, 32.54], [-2.79, 6.98, 32.49], [-0.82, 0.66, 32.77], [1.59, 3.95, 32.8], [-2.72, 4.49, 32.54], [-2.56, 9.29, 32.66], [3.33, 5.07, 32.82], [-0.12, 2.68, 32.59], [0.02, 7.48, 32.6], [-5.13, 6.27, 32.6], [2.61, 7.49, 31.22], [0.79, 4.87, 31.21], [-1.39, 3.81, 30.77], [0.63, 6.95, 30.83], [-1.34, 6.26, 30.53], [0.53, 8.94, 30.25]], "largest_force_eV_per_A": 0.056}, "notes_on_the_results": {"warnings": ["In the slab of La₂Hf₂O₇, the elements' potentials have shifted from the bulk's by amounts that differ by 0.38 eV, and their mean places its edges.", "La₂Hf₂O₇'s bare levels, and so the dipole, are those of its partly filled plane, and may be far from a real surface's. So may the line-up, where the crystals hardly bond."]}, "run_times": ["structure search with the learned potential PET-MAD and D3 (206 atoms): 639 s on 16 vCPUs (AMD EPYC).", "r²SCAN+rVV10 potentials and edges of a bulk crystal in our DFT code, 2 runs (8 to 22 atoms): 7 to 9 s each on 16 vCPUs (AMD EPYC).", "HSE06 band edges of a bulk crystal in our DFT code (8 atoms): 14 s on 16 vCPUs (AMD EPYC).", "HSE06 band edges of a bulk crystal in our DFT code (22 atoms): 20 s on 60 vCPUs (AMD EPYC).", "r²SCAN+rVV10 relaxation of a slab in our DFT code, 3 runs (96 to 206 atoms): 107 to 1,041 s each on 16 vCPUs (AMD EPYC, Intel Xeon).", "r²SCAN+rVV10 single point of a slab in our DFT code, 3 runs (96 to 206 atoms): 89 to 656 s each on 16 vCPUs (AMD EPYC)."]}